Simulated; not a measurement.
{"film": "amorphous Ga–Zn oxide (Ga:Zn = 1:5)", "defect": "an added N₂ molecule", "series": "N₂ molecules in amorphous Ga–Zn oxide (Ga:Zn = 1:5), from site to site", "method": "Plane-wave PAW DFT in our DFT code, at the one k-point (¼, ¼, ¼) and at the film's own fixed lattice. r²SCAN found the structures, with the middle of a smooth cutoff at 330 eV in the searches and then at 540 eV. HSE06, DD-PBE0 and HISS are single points at those structures, at 510 eV. DD-PBE0 has 1/ε∞ = 0.288 of exact exchange, by the film's calculated ε∞, and HISS is a double range-separated hybrid. An even number of electrons was relaxed without spin, and then tested for a lower magnetic state in r²SCAN, but not in the hybrids. \"HSE06, relaxed\" is no single point, but has each structure converged again in HSE06. At each charge DFT relaxed starting structures about the site. Where a first round of those gave a form of the wanted sort, with an even number of electrons, a learned potential proposed more. The lowest form of that sort was taken, which needn't be the lowest in the cell. Where hops were searched, it then settled, step by step, into any lower minimum that it reaches with its charge kept, either over less than 0.2 eV or, if that minimum is no hop away, by a way no higher than its lowest hop. The film wasn't annealed about it. Only whole, neutral N₂ was searched. The first starts lay within about 3.5 Å of the chosen O, and were followed wherever they relaxed to. No dispersion correction was added, which would lower a molecule's energy in the film. Its turning and rattling are treated as harmonic vibrations, which is crude in a wide void. A hop moves the defect by over 1.5 Å, or changes which anions are bonded to each other. It keeps its charge all the way, and in r²SCAN has a barrier back of at least 0.15 eV. Ways on which the charge leaves for a band weren't aimed at, and don't count. A hop may only cross the void that it's in, and leaving that can take several times as much, so the lowest doesn't show how mobile it is. It starts beside its cell's widest void, so the barriers to leaving that are probably higher than those between narrower places. A hop's barrier is r²SCAN's highest saddle over the start, with no zero-point energy or correction for images. Where it has several, those within 0.1 eV of that one were tested too, and some lower ones, as where its prefactor is large. Its rate adds the waiting time over any of them that lengthens the wait by a quarter or more in some method. An untested one may still be the slowest. A rate is along that one way, and counts no time in any minimum but the start. A hop's end may fall further. A single hop may be undone, so these aren't the activation energies of diffusion. Climbing-image nudged elastic bands (NEBs) ran towards the likeliest neighbouring minima. A saddle was sought at each hump, and any that converged was relaxed down both sides, until saddles, or NEBs with no hump, joined the two ends, or a few rounds had run. The lowest hops found are given, with each sort of end in turn. Rates are from harmonic transition-state theory with quantum modes and no thermal expansion, times Skodje and Truhlar's tunnelling factor for a parabolic barrier. A prefactor is one saddle's rate divided by exp(−barrier/kT), so it includes the zero-point energy, which the barrier leaves out. Every method's rate has r²SCAN's prefactor, in which any other mode within 15 cm⁻¹ of zero counts as 15. The modes are the whole cell's, at the lower cutoff. Structures and charges are r²SCAN's. A way that was still unjoined after a few rounds of NEBs was dropped, unless those put it under every joined hop, in which case more were run. In, Ga and Zn count as bonded to O, F or N within 2.65, 2.35 and 2.5 Å, and to Cl within 0.35 more. Two anions are bonded within 2.1 Å, or 2.3 with Cl. A metal's count of O leaves out an added O₂. Its bond to O is broken or made if it passes that length by 0.15 Å on both sides.", "film's_making": "The film is modelled by 7 cubic, periodic and stoichiometric cells of 150 atoms, with no surface and no hydrogen of their own. A learned potential cooled each from a melt, at 30 K/ps from 1,900 to 700 K, at no pressure. Most compositions were cooled more slowly, but those like this one then tend to crystallise. 1 more of this film's cells was dropped for beginning to crystallise. r²SCAN relaxed the cells to zero pressure, though a cube keeps a shear stress of about 1 GPa, and aged them: it put a vacancy (neutral, and +2) or a proton at each O, or a hydride beside each metal atom, relaxed, undid that and relaxed again, and kept any form that was over 0.04 eV lower with no O–O or metal–metal bond. A wider search can still find lower ones. A sputtered or ALD film isn't made so, and its structure may differ.", "known_errors": "At 14 sites of seven such defects in two compositions, r²SCAN's search was repeated with about twice the starts and paths. Two, of F and Cl in an O's place, found lower starts and hadn't ended. Of the others' 14 lowest barriers, eight stayed within 0.05 eV, and six fell, by 3 to 23%, so a lower hop is often missed. Converged again in cells four times as large, in r²SCAN at the lower cutoff, 13 barriers moved by 0.06 eV (root mean square; 4% of their mean), and one of them by about 20%. Another, which moves 26 atoms, didn't converge there. At the same structures, 94 r²SCAN barriers, none of them O₂'s, differed in VASP by 0.05 eV (root mean square; 4% of their mean), and the oxide ion's by 9%. Against the RPA at the same structures, 131 barriers of F, Cl, N₂ and the oxide ion differed by 8% in r²SCAN, 4% in HSE06, 5% in DD-PBE0 and 14% in HISS (root mean squares, over their mean of 1.3 eV). These defects' prefactors weren't tested, and nor was the harmonic approximation.", "lab_check": "We know of no measured barrier or rate that is surely this defect's, so these values are unchecked.", "cell": {"atoms": "Ga12 Zn60 O78", "side_Å": 12.41, "film's_density_g/cm³": 5.27}, "site": "cell 3, site 72, an O that was chosen beside its cell's widest void", "charges": [{"charge": "0", "start": {"it_is": "an N₂ molecule", "bonds": ["N–N at 1.094 Å"], "its_anions": [{"atom": "N", "its_metals_(and_how_many_O_each_has)": "none", "Bader_charge_e": -0.01}, {"atom": "N", "its_metals_(and_how_many_O_each_has)": "Zn at 2.45 Å (4 O)", "Bader_charge_e": -0.06}]}, "search": "12 relaxations at neighbouring places, 18 NEBs and 18 saddles, some of which may be the same", "hops": [{"hop": "N₂ moves to another place", "its_move_Å": 3.53, "saddles_on_the_way": 4, "film's_change": {"furthest_move": "N by 3.60 Å", "move_over_0.5_Å": "2 N, 1 Zn and 4 O", "bonds_broken": "4 Zn–O", "bonds_made": "1 Zn–O"}, "saddle": {"its_unstable_mode_moves_most": "N", "bonds": ["N–N at 1.097 Å"], "its_anions": [{"atom": "N", "its_metals_(and_how_many_O_each_has)": "Zn at 2.46 Å (4 O)", "Bader_charge_e": -0.04}, {"atom": "N", "its_metals_(and_how_many_O_each_has)": "Zn at 2.38 Å (4 O)", "Bader_charge_e": -0.06}], "atoms_within_3.5_Å_of_the_moving_N_xyz": "N 0.00 0.00 0.00; N -1.03 -0.37 0.04; Zn 0.39 1.41 1.87; O -1.18 1.99 0.90; O -0.01 -0.89 -2.38; O 0.79 -0.39 2.53; Ga 0.11 -2.42 -1.28; O 0.07 -2.75 0.51; Ga 1.21 -2.09 1.73; Zn -2.79 1.36 -0.01; O 1.99 1.36 -2.11; Ga -1.35 0.16 -3.09; Zn 1.89 -0.52 -2.75; O 2.84 -1.74 0.85; O -2.80 0.71 -1.92", "imaginary_wavenumber_cm⁻¹": 82}, "end": {"it_is": "an N₂ molecule", "bonds": ["N–N at 1.096 Å"], "its_anions": [{"atom": "N", "its_metals_(and_how_many_O_each_has)": "none", "Bader_charge_e": -0.02}, {"atom": "N", "its_metals_(and_how_many_O_each_has)": "Zn at 2.38 Å (5 O)", "Bader_charge_e": -0.08}]}, "end_over_the_start_eV": {"r²SCAN": 1.81, "HSE06": 1.88, "DD-PBE0": 1.9, "HISS": 1.95, "HSE06, relaxed": 1.87}, "barrier_eV": {"r²SCAN": 2.39, "HSE06": 2.47, "DD-PBE0": 2.51, "HISS": 2.63, "HSE06, relaxed": 2.47}, "barrier's_range_across_methods": {"eV": 0.24, "percent_of_their_mean": 10}, "zero-point_change_eV": 0.0, "rates": {"100 °C": {"prefactor_THz": 1.5, "log10_of_the_rate_per_second": {"r²SCAN": -20.1, "HSE06": -21.2, "DD-PBE0": -21.7, "HISS": -23.4, "HSE06, relaxed": -21.2}, "range_in_decades": 3.3}, "250 °C": {"prefactor_THz": 1.5, "log10_of_the_rate_per_second": {"r²SCAN": -10.8, "HSE06": -11.7, "DD-PBE0": -12.0, "HISS": -13.2, "HSE06, relaxed": -11.6}, "range_in_decades": 2.4}, "400 °C": {"prefactor_THz": 1.4, "log10_of_the_rate_per_second": {"r²SCAN": -5.7, "HSE06": -6.4, "DD-PBE0": -6.6, "HISS": -7.5, "HSE06, relaxed": -6.3}, "range_in_decades": 1.8}}}], "barriers_of_the_other_hops_that_were_found,_in_r²SCAN_at_the_lower_cutoff_eV": [3.36, 4.08]}], "note_on_the_runs": "A run of rough relaxations has up to four, with the time of all and the steps of the longest.", "run_times": ["rough r²SCAN relaxations of a search, in our DFT code, 3 runs (152 atoms): 524 to 613 s each on 4 vCPUs (AMD EPYC).", "rough r²SCAN bands, with their saddles and descents, in our DFT code, 18 runs (152 atoms): 529 to 3,334 s each on 4 vCPUs (AMD EPYC, Intel Xeon).", "r²SCAN saddle search and single point, in our DFT code (152 atoms): 229 s on 8 vCPUs (AMD EPYC).", "single points in HSE06, DD-PBE0, HISS, with the search for lower states, in our DFT code, 2 runs (152 atoms): 50 to 58 s each on one H100.", "HSE06 saddle search and single point, in our DFT code (152 atoms): 31 s on one H100.", "r²SCAN relaxation and single point, in our DFT code (152 atoms): 345 s on 8 vCPUs (Intel Xeon).", "HSE06 relaxation and single point, in our DFT code (152 atoms): 26 s on one H100.", "the whole cell's rough r²SCAN force constants, by finite differences, in our DFT code, 2 runs (152 atoms): 160 to 194 s each on one H100."]}